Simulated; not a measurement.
{"material": "Pnnm FeAs₂(010) on F-43m GaP(110)", "family": "junctions of semiconductors and insulators", "design": {"substrate": "GaP", "film": "FeAs2", "fit": 1}, "method": "One abrupt interface between two stoichiometric slabs in vacuum, at 0 K, with the film strained to the substrate. Indices are on the axes of each space group's standard setting. Each crystal was relaxed beforehand in r²SCAN+rVV10 in VASP. The learned potential PET-MAD ranked its faces and endings, and with D3 chose the arrangement, and but for magnetic metals and some other magnets set the film's thinning and inner displacements and each slab's far face, which DFT holds as they are. r²SCAN+rVV10 in our DFT code (PAW, 480 eV, dipole correction) relaxed up to 6 Å on each side of the interface, and the same atoms of each slab alone, for up to three pairs of endings. The values are those of the pair with the highest work of separation less the cost of its two cuts, which is the potential's less what the bare slabs gain in DFT. Band edges are those of the unstrained bulk crystals in HSE06, plus any spin–orbit shift from r²SCAN in VASP, lined up by the atoms' potentials in each slab's middle, and followed to the interface along any field there.", "check_against_measurements": {"summary": "The valence offsets were compared with published measurements on 103 pairs, whatever face was measured, and the conduction offsets on 40, many of them derived from measured gaps. They were 0.91 and 0.93 eV off (root mean square). Half of the valence offsets were within 0.38 eV, but 19 missed by over 1 eV, and the worst by 3.9 eV. Sorted afterwards, those with a face that is said to be made neutral by a partly filled plane, or with a warning of a field, did no better than predicting no change, and those with a gap of over 6 eV were about 1.2 eV off. The work and the dipole are unchecked. About a fifth of the library was added after this comparison: most of its magnets, ordered alloys and semimetals, every crystal of over 24 atoms, and those with Pr, Nd or a noble gas.", "properties": {"valence offset": {"bar": "missed, with a mean error in a change of 0.92 eV, against a bar of 0.35 and 1.76 for predicting no change", "least_change_taken_as_resolved": "0.95 eV"}, "conduction offset": {"bar": "missed, with a mean error in a change of 0.70 eV, against a bar of 0.35 and 1.42 for predicting no change", "least_change_taken_as_resolved": "0.95 eV"}}}, "known_limit": "Our DFT code often warns that a k-mesh, which is shifted off Γ, lacks the crystal's symmetry. For 107 bulk crystals with that warning, the HSE06 gaps were within 0.1 eV of VASP's. Its effect on the slabs is untested.", "warnings": ["FeAs₂ is taken to have no magnetic order, and so has no spin here, whether or not r²SCAN would give it a moment.", "Nothing tests how far the two crystals would react in time, or whether this interface could be grown. Other faces, endings or oxygen contents can give very different values."], "caution": "Some of these results are doubtful; see the notes after them.", "substrate": {"formula": "GaP", "space_group": "F-43m", "lattice_lengths_A": [5.434, 5.434, 5.434], "face": "(110)", "cells_in_the_ending": 1, "outer_planes_before_relaxing": "GaP, GaP at 1.9 Å", "on_the_relaxed_bare_face": "each element's outermost atom lies at a depth of 0.0 Å for P and 0.6 Å for Ga", "hse06_gap_eV": 2.21, "r2scan_rvv10_gap_without_spin_orbit_coupling_eV": 1.79, "spin_orbit_coupling_included": true, "bare_ionisation_energy_eV": 5.75, "bare_electron_affinity_eV": 3.54}, "film": {"formula": "FeAs2", "space_group": "Pnnm", "lattice_lengths_A": [5.241, 5.952, 2.864], "face": "(010)", "cells_in_the_ending": 1, "outer_planes_before_relaxing": "As, Fe at 0.8 Å, As at 1.6 Å, As at 3.0 Å", "on_the_relaxed_bare_face": "each element's outermost atom lies at a depth of 0.0 Å for As and 1.0 Å for Fe", "note": "The lattice lengths are the unstrained crystal's, and the bare levels the strained film's.", "hse06_gap_eV": 1.32, "r2scan_rvv10_gap_without_spin_orbit_coupling_eV": 0.52, "spin_orbit_coupling_included": true, "bare_ionisation_energy_eV": 5.9, "bare_electron_affinity_eV": 4.57}, "fit": "4 cells of FeAs₂(010) on 3 of GaP(110), with [100] along [001], in 62.6 Å² and 156 atoms; the film is strained by +3.7% and +0.7% in the plane and −0.6% along its normal", "values": {"valence_offset_eV": -0.38, "conduction_offset_eV": -1.27, "work_of_separation_J_per_m2": 1.61, "shortest_distance_across_A": 2.37, "interface_dipole_eV": -0.23, "alignment": "staggered (type II), with the lower conduction edge in FeAs₂ and the higher valence edge in GaP"}, "standard_errors": {}, "definitions": {"valence_offset_eV": "The film's valence edge less the substrate's.", "conduction_offset_eV": "The film's conduction edge less the substrate's.", "work_of_separation_J_per_m2": "The energy to part the interface into two relaxed slabs, with the film still strained.", "shortest_distance_across_A": "The shortest distance between an atom of the substrate and one of the film.", "interface_dipole_eV": "How far joining raises the film's levels against the substrate's, from where a common vacuum level puts them."}, "search": ["the learned potential PET-MAD, with D3's dispersion, relaxed 32 placings, and has a work of separation of 1.73 J/m² for this one", "GaP ends, before relaxing and in one cell of its face, in GaP, GaP at 1.9 Å", "FeAs₂ ends, before relaxing and in one cell of its face, in As, Fe at 0.8 Å, As at 1.6 Å, As at 3.0 Å"], "other_endings": [], "bonding": "shortest distance across 2.37 Å (Fe–P, the film's atom first); contacts within 1.17 times their covalent radii and 0.7 Å of both atoms' shortest: Fe–P 4.8 per nm² at 2.37–2.51 Å, As–Ga 6.4 per nm² at 2.47–2.81 Å", "structure": {"cell_A": [[0.0, 5.434, 0.0], [-11.528, 0.0, 0.0], [0.0, 0.0, 56.0]], "symbols": "Ga P Ga P Ga P Ga P Ga P Ga P Ga P Ga P Ga P Ga P Ga P Ga P Ga P Ga P Ga P Ga P Ga P Ga P Ga P Ga P Ga P Ga P Ga P Ga P Ga P Ga P Ga P Ga P Ga P Ga P As Fe As As Fe As As Fe As As Fe As As Fe As As Fe As As Fe As As Fe As As Fe As As Fe As As Fe As As Fe As As Fe As As Fe As As Fe As As Fe As As Fe As As Fe As As Fe As As Fe As As Fe As As Fe As As Fe As As Fe As As Fe As As Fe As As Fe As As Fe As As Fe As As Fe As As Fe As As Fe As", "substrate_atoms": 60, "positions_from_the_learned_potential_A": [[-5.77, 2.34, 7.96], [-7.69, 1.2, 7.36], [-7.69, 0.0, 9.41], [-5.77, 4.08, 9.49], [-5.76, 2.7, 11.42], [-7.69, 1.34, 11.39], [-7.69, 0.0, 13.32], [-5.76, 4.08, 13.32], [-5.76, 2.72, 15.24], [-7.69, 1.36, 15.24], [-7.69, 0.0, 17.16], [-5.76, 4.08, 17.16], [-5.76, 2.72, 19.09], [-7.69, 1.36, 19.09], [-7.67, 5.4, 20.96], [-5.75, 4.05, 21.05], [-5.78, 2.7, 23.04], [-7.69, 1.38, 22.8], [-7.77, 5.39, 24.59], [-5.91, 4.01, 25.03], [-1.93, 2.34, 7.96], [-3.85, 1.2, 7.36], [-3.84, 0.0, 9.41], [-1.92, 4.08, 9.49], [-1.92, 2.7, 11.42], [-3.84, 1.34, 11.39], [-3.84, 0.0, 13.32], [-1.92, 4.08, 13.32], [-1.92, 2.72, 15.24], [-3.84, 1.36, 15.24], [-3.84, 0.0, 17.16], [-1.92, 4.08, 17.16], [-1.92, 2.72, 19.09], [-3.84, 1.36, 19.09], [-3.84, 0.01, 21.02], [-1.94, 4.05, 21.05], [-1.91, 2.7, 23.04], [-3.85, 1.34, 22.96], [-3.84, 5.31, 24.8], [-1.77, 4.0, 25.03], [-9.61, 2.34, 7.96], [-0.01, 1.2, 7.36], [-0.0, 0.0, 9.41], [-9.61, 4.08, 9.49], [-9.61, 2.7, 11.42], [-0.0, 1.34, 11.39], [0.0, 0.0, 13.32], [-9.61, 4.08, 13.32], [-9.61, 2.72, 15.24], [0.0, 1.36, 15.24], [0.0, 0.0, 17.16], [-9.61, 4.08, 17.16], [-9.61, 2.72, 19.09], [0.0, 1.36, 19.09], [-0.02, 5.4, 20.95], [-9.61, 4.08, 21.0], [-9.61, 2.73, 22.94], [-11.52, 1.38, 22.79], [-11.45, 5.39, 24.59], [-9.61, 4.0, 24.93], [-0.98, 4.24, 48.64], [-2.43, 0.42, 47.76], [-0.98, 2.2, 47.1], [-2.43, 4.94, 45.69], [-0.98, 3.21, 44.93], [-2.43, 1.5, 44.13], [-0.99, 4.19, 42.8], [-2.43, 0.49, 41.99], [-0.99, 2.23, 41.19], [-2.43, 4.94, 39.84], [-0.99, 3.21, 39.04], [-2.43, 1.47, 38.23], [-0.99, 4.19, 36.88], [-2.43, 0.49, 36.08], [-0.99, 2.23, 35.28], [-2.43, 4.94, 33.93], [-0.99, 3.21, 33.12], [-2.43, 1.47, 32.32], [-0.97, 4.19, 30.98], [-2.42, 0.49, 30.21], [-0.99, 2.23, 29.39], [-2.45, 4.91, 28.13], [-1.14, 3.17, 27.18], [-2.55, 1.43, 26.59], [-3.87, 4.24, 48.64], [-5.31, 0.42, 47.76], [-3.86, 2.2, 47.1], [-5.31, 4.94, 45.69], [-3.87, 3.21, 44.93], [-5.31, 1.5, 44.13], [-3.87, 4.19, 42.8], [-5.31, 0.49, 41.99], [-3.87, 2.23, 41.19], [-5.31, 4.94, 39.84], [-3.87, 3.21, 39.04], [-5.31, 1.47, 38.23], [-3.87, 4.19, 36.88], [-5.31, 0.49, 36.08], [-3.87, 2.23, 35.28], [-5.31, 4.94, 33.93], [-3.87, 3.21, 33.12], [-5.31, 1.47, 32.32], [-3.87, 4.22, 31.03], [-5.32, 0.49, 30.21], [-3.87, 2.24, 29.48], [-5.29, 4.91, 28.13], [-3.87, 3.16, 27.41], [-5.2, 1.43, 26.59], [-6.75, 4.24, 48.64], [-8.19, 0.42, 47.76], [-6.74, 2.2, 47.1], [-8.19, 4.94, 45.69], [-6.75, 3.21, 44.93], [-8.19, 1.5, 44.13], [-6.75, 4.19, 42.8], [-8.19, 0.49, 41.99], [-6.75, 2.23, 41.19], [-8.19, 4.94, 39.84], [-6.75, 3.21, 39.04], [-8.19, 1.47, 38.23], [-6.75, 4.19, 36.88], [-8.19, 0.49, 36.08], [-6.75, 2.23, 35.28], [-8.19, 4.94, 33.93], [-6.75, 3.21, 33.12], [-8.19, 1.47, 32.32], [-6.76, 4.19, 30.99], [-8.19, 0.48, 30.16], [-6.75, 2.23, 29.39], [-8.17, 4.92, 28.01], [-6.6, 3.17, 27.2], [-8.08, 1.48, 26.5], [-9.63, 4.24, 48.64], [-11.07, 0.42, 47.76], [-9.63, 2.2, 47.1], [-11.07, 4.94, 45.69], [-9.63, 3.21, 44.93], [-11.07, 1.5, 44.13], [-9.63, 4.19, 42.8], [-11.07, 0.49, 41.99], [-9.63, 2.23, 41.19], [-11.07, 4.94, 39.84], [-9.63, 3.21, 39.04], [-11.07, 1.47, 38.23], [-9.63, 4.19, 36.88], [-11.07, 0.49, 36.08], [-9.63, 2.23, 35.28], [-11.07, 4.94, 33.93], [-9.63, 3.21, 33.12], [-11.07, 1.47, 32.32], [-9.63, 4.18, 30.95], [-11.07, 0.48, 30.15], [-9.63, 2.22, 29.34], [-11.1, 4.92, 28.0], [-9.62, 3.15, 27.1], [-11.17, 1.48, 26.5]], "relaxed_positions_A": [[-5.77, 2.34, 7.96], [-7.69, 1.2, 7.36], [-7.69, 0.0, 9.41], [-5.77, 4.08, 9.49], [-5.76, 2.7, 11.42], [-7.69, 1.34, 11.39], [-7.69, 0.0, 13.32], [-5.76, 4.08, 13.32], [-5.76, 2.72, 15.24], [-7.69, 1.36, 15.24], [-7.69, 0.0, 17.16], [-5.76, 4.08, 17.16], [-5.76, 2.72, 19.09], [-7.69, 1.36, 19.09], [-7.66, 5.4, 20.96], [-5.74, 4.04, 21.06], [-5.77, 2.7, 23.05], [-7.69, 1.38, 22.81], [-7.76, 5.39, 24.62], [-5.89, 4.01, 25.05], [-1.93, 2.34, 7.96], [-3.85, 1.2, 7.36], [-3.84, 0.0, 9.41], [-1.92, 4.08, 9.49], [-1.92, 2.7, 11.42], [-3.84, 1.34, 11.39], [-3.84, 0.0, 13.32], [-1.92, 4.08, 13.32], [-1.92, 2.72, 15.24], [-3.84, 1.36, 15.24], [-3.84, 0.0, 17.16], [-1.92, 4.08, 17.16], [-1.92, 2.72, 19.09], [-3.84, 1.36, 19.09], [-3.84, -0.0, 21.0], [-1.93, 4.05, 21.05], [-1.9, 2.7, 23.03], [-3.84, 1.33, 22.94], [-3.81, 5.28, 24.77], [-1.76, 4.0, 25.03], [-9.61, 2.34, 7.96], [-0.01, 1.2, 7.36], [-0.0, 0.0, 9.41], [-9.61, 4.08, 9.49], [-9.61, 2.7, 11.42], [-0.0, 1.34, 11.39], [0.0, 0.0, 13.32], [-9.61, 4.08, 13.32], [-9.61, 2.72, 15.24], [0.0, 1.36, 15.24], [0.0, 0.0, 17.16], [-9.61, 4.08, 17.16], [-9.61, 2.72, 19.09], [0.0, 1.36, 19.09], [-0.01, 5.4, 20.95], [-9.6, 4.08, 21.01], [-9.6, 2.73, 22.96], [-11.51, 1.38, 22.8], [-11.44, 5.4, 24.6], [-9.6, 3.99, 24.96], [-0.99, 4.25, 48.72], [-2.44, 0.44, 47.83], [-0.99, 2.21, 47.17], [-2.44, 4.95, 45.77], [-0.99, 3.22, 45.01], [-2.44, 1.51, 44.2], [-1.0, 4.2, 42.88], [-2.44, 0.5, 42.07], [-0.99, 2.24, 41.27], [-2.44, 4.96, 39.92], [-1.0, 3.22, 39.11], [-2.44, 1.48, 38.31], [-1.0, 4.2, 36.96], [-2.44, 0.5, 36.16], [-0.99, 2.24, 35.35], [-2.44, 4.96, 34.0], [-1.0, 3.22, 33.2], [-2.44, 1.48, 32.39], [-0.99, 4.2, 31.04], [-2.42, 0.51, 30.26], [-0.99, 2.24, 29.43], [-2.45, 4.97, 28.13], [-1.12, 3.18, 27.26], [-2.55, 1.48, 26.56], [-3.87, 4.25, 48.72], [-5.32, 0.44, 47.83], [-3.87, 2.21, 47.17], [-5.32, 4.95, 45.77], [-3.88, 3.22, 45.01], [-5.32, 1.51, 44.2], [-3.88, 4.2, 42.88], [-5.32, 0.5, 42.07], [-3.88, 2.24, 41.27], [-5.32, 4.96, 39.92], [-3.88, 3.22, 39.11], [-5.32, 1.48, 38.31], [-3.88, 4.2, 36.96], [-5.32, 0.5, 36.16], [-3.88, 2.24, 35.35], [-5.32, 4.96, 34.0], [-3.88, 3.22, 33.2], [-5.32, 1.48, 32.39], [-3.88, 4.23, 31.08], [-5.33, 0.51, 30.27], [-3.88, 2.25, 29.52], [-5.31, 4.98, 28.14], [-3.89, 3.2, 27.47], [-5.24, 1.5, 26.54], [-6.76, 4.25, 48.72], [-8.2, 0.44, 47.83], [-6.75, 2.21, 47.17], [-8.2, 4.95, 45.77], [-6.76, 3.22, 45.01], [-8.2, 1.51, 44.2], [-6.76, 4.2, 42.88], [-8.2, 0.5, 42.07], [-6.76, 2.24, 41.27], [-8.2, 4.96, 39.92], [-6.76, 3.22, 39.11], [-8.2, 1.48, 38.31], [-6.76, 4.2, 36.96], [-8.2, 0.5, 36.16], [-6.76, 2.24, 35.35], [-8.2, 4.96, 34.0], [-6.76, 3.22, 33.2], [-8.2, 1.48, 32.39], [-6.76, 4.2, 31.05], [-8.21, 0.49, 30.23], [-6.77, 2.25, 29.44], [-8.18, 4.93, 28.06], [-6.65, 3.19, 27.29], [-8.1, 1.48, 26.53], [-9.64, 4.25, 48.72], [-11.08, 0.44, 47.83], [-9.64, 2.21, 47.17], [-11.08, 4.95, 45.77], [-9.64, 3.22, 45.01], [-11.08, 1.51, 44.2], [-9.64, 4.2, 42.88], [-11.08, 0.5, 42.07], [-9.64, 2.24, 41.27], [-11.08, 4.96, 39.92], [-9.64, 3.22, 39.11], [-11.08, 1.48, 38.31], [-9.64, 4.2, 36.96], [-11.08, 0.5, 36.16], [-9.64, 2.24, 35.35], [-11.08, 4.96, 34.0], [-9.64, 3.22, 33.2], [-11.08, 1.48, 32.39], [-9.64, 4.19, 31.02], [-11.08, 0.49, 30.23], [-9.64, 2.23, 29.39], [-11.1, 4.93, 28.05], [-9.63, 3.16, 27.17], [-11.17, 1.48, 26.52]], "largest_force_eV_per_A": 0.068}, "notes_on_the_results": {"warnings": ["Alone, the slab of FeAs₂ has states deep in its gap, as a face that isn't fully reconstructed does. Its bare levels, the dipole and the work may therefore be far from a real surface's, and so may the line-up where the crystals hardly bond."]}, "run_times": ["structure search with the learned potential PET-MAD and D3 (156 atoms): 200 s on 16 vCPUs (AMD EPYC).", "r²SCAN+rVV10 potentials and edges of a bulk crystal in our DFT code, 2 runs (2 to 6 atoms): 3 to 11 s each on 16 vCPUs (AMD EPYC).", "HSE06 band edges of a bulk crystal in our DFT code, 2 runs (2 to 6 atoms): 8 s each on 16 vCPUs (AMD EPYC, Intel Xeon).", "r²SCAN+rVV10 relaxation of a slab in our DFT code, 3 runs (60 to 156 atoms): 57 to 691 s each on 16 vCPUs (AMD EPYC, Intel Xeon).", "r²SCAN+rVV10 single point of a slab in our DFT code, 3 runs (60 to 156 atoms): 44 to 245 s each on 16 vCPUs (AMD EPYC, Intel Xeon)."]}